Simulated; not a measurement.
{"series": "Adsorption of the hydrides of Si, P, S and Cl on a free monolayer of MoS₂, with one top S in 16 missing", "what_changes": "the element", "about": "These values are gathered from the members' own records, and the series may have further members that aren't given here. A pair of members is compared in the methods that have both. The methods disagree on it if two put it in opposite orders, each by more than any stated margin, and it's otherwise too close to tell if one is within that margin. Signs are counted likewise. A percentage is null where the mean size is within the margin. Agreement between methods doesn't show that they're right.", "quantities": [{"quantity": "adsorption energy, in eV", "methods_and_checks": ["Plane-wave PAW DFT, with one adsorbate in a periodic slab's cell. A learned potential proposed the poses, r²SCAN+rVV10 relaxed the best, and the other functionals took its lowest structure, which they relaxed again on metals and left as it was elsewhere, so another form may be lower in them. Each value is for the lowest structure found in which the adsorbate stays whole, counted from the clean slab and the free adsorbate, and is negative for binding. A member that reacted in every start, or in effect in its lowest structure, is missing. Reactions weren't searched for and no barrier was calculated, so a member with no remark on a lower product may be only metastable too. Members can also differ in their cell, as each one's coverage shows, and unlike surfaces in their slab's thickness and in how fully they're ended."], "members": [{"member": "SiH4", "note": "0.7 per nm²; no bond to the surface; its class is unchecked against measurements", "r²SCAN+rVV10": -0.18, "rev-vdW-DF2": -0.19, "RPBE-D3": -0.21, "HSE06-D3": -0.3, "ωB97M-V": -0.23}, {"member": "PH3", "note": "0.7 per nm²; no bond to the surface; its class is unchecked against measurements", "r²SCAN+rVV10": -0.23, "rev-vdW-DF2": -0.24, "RPBE-D3": -0.27, "HSE06-D3": -0.38, "ωB97M-V": -0.31}, {"member": "H2S", "note": "0.7 per nm²; S bonded to the surface's Mo at 2.43 Å; its class is unchecked against measurements", "r²SCAN+rVV10": -0.26, "rev-vdW-DF2": -0.22, "RPBE-D3": -0.02, "HSE06-D3": -0.69, "ωB97M-V": -0.38}, {"member": "HCl", "note": "0.7 per nm²; no bond to the surface; its class is unchecked against measurements", "r²SCAN+rVV10": -0.24, "rev-vdW-DF2": -0.23, "RPBE-D3": -0.3, "HSE06-D3": -0.33, "ωB97M-V": -0.29}], "agreement": {"margin": 0.05, "all methods": {"on_each_member's_sign": {"agree": 3, "disagree": 0, "too_close_to_tell": 1}, "on_each_pair's_order": {"agree": 0, "disagree": 3, "too_close_to_tell": 3}}, "rev-vdW-DF2 against r²SCAN+rVV10": {"on_each_member's_sign": {"agree": 4, "disagree": 0}, "on_each_pair's_order": {"agree": 0, "disagree": 0, "too_close_to_tell": 6}, "mean_difference": 0.0075, "mean_absolute_difference_as_percent_of_the_mean_size": 7.7, "mean_absolute_difference_in_changes_between_members_as_percent_of_their_mean_size": null}, "RPBE-D3 against r²SCAN+rVV10": {"on_each_member's_sign": {"agree": 3, "disagree": 0, "too_close_to_tell": 1}, "on_each_pair's_order": {"agree": 1, "disagree": 1, "too_close_to_tell": 4}, "mean_difference": 0.0275, "mean_absolute_difference_as_percent_of_the_mean_size": 40.7, "mean_absolute_difference_in_changes_between_members_as_percent_of_their_mean_size": null}, "HSE06-D3 against r²SCAN+rVV10": {"on_each_member's_sign": {"agree": 4, "disagree": 0}, "on_each_pair's_order": {"agree": 1, "disagree": 0, "too_close_to_tell": 5}, "mean_difference": -0.197, "mean_absolute_difference_as_percent_of_the_mean_size": 86.8, "mean_absolute_difference_in_changes_between_members_as_percent_of_their_mean_size": null}, "ωB97M-V against r²SCAN+rVV10": {"on_each_member's_sign": {"agree": 4, "disagree": 0}, "on_each_pair's_order": {"agree": 2, "disagree": 0, "too_close_to_tell": 4}, "mean_difference": -0.075, "mean_absolute_difference_as_percent_of_the_mean_size": 33.0, "mean_absolute_difference_in_changes_between_members_as_percent_of_their_mean_size": null}}}]}